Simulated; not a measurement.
{"formula": "La3Ir2Cu2Ge4", "space_group": "Immm", "property": "Bader charges", "method": {"name": "r²SCAN, with Bader's analysis of the density", "program": "our DFT code", "known_error": "In our tests on over 100 crystals, our DFT code's and VASP's mean charges of an element differed by 0.01 e in the median, and by about 0.3 e at most, in perchlorates, where our DFT code's match a calculation with all the electrons."}, "notes": ["Sites are numbered by element in the order of the structure's list, and are given only where an element's atoms differ by 0.05 e or more.", "A Bader charge is not an oxidation state: in a salt it's usually smaller, and in an alloy it also counts how the atoms share the space.", "Our own script averages the atoms' charges, and gives any maximum of the density on a bond between two like atoms of a non-metal or metalloid to those atoms.", "Electrons between the atoms, as in an electride, count as an atom's unless the density has a maximum there.", "The values leave out spin–orbit coupling."], "values": {"mean_charges_e": {"La": 1.53, "Ir": -0.91, "Cu": -0.49, "Ge": -0.45}, "charges_of_unlike_sites_e": {"Ge1": -0.93, "Ge2": 0.02}, "mean_basin_volumes_Å3": {"La": 21.9, "Ir": 20.6, "Cu": 18.3, "Ge": 19.9}}, "structure": {"cell": {"a": 4.25, "b": 4.224, "c": 24.878}, "sites": [["La", "2a", 0, 0, 0], ["La", "4j", 0.5, 0, 0.3511], ["Ir", "4i", 0, 0, 0.2493], ["Cu", "4j", 0.5, 0, 0.0967], ["Ge", "4i", 0, 0, 0.4486], ["Ge", "4j", 0.5, 0, 0.1958]], "relaxed_in": "r²SCAN", "starting_structure": "a guess, made by putting other elements into another crystal's structure, and relaxing or resizing it with learned potentials"}, "ground_state": {"method": "r²SCAN", "program": "our DFT code", "energy_above_hull_meV_per_atom": 0, "magnetic_order": "none"}, "run_times": {"this_property": ["Our DFT code, r²SCAN single point with Bader charges (11 atoms, 400 k-points): 78 s on 4 vCPUs (AMD EPYC)."]}}